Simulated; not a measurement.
{"material": "R-3c Ga₂O₃(10-11) on I4/mmm BaO₂(001)", "family": "junctions of semiconductors and insulators", "design": {"substrate": "BaO2", "film": "Ga2O3 R-3c", "fit": 1}, "method": "One abrupt interface between two stoichiometric slabs in vacuum, at 0 K, with the film strained to the substrate. Indices are on the axes of each space group's standard setting. Each crystal was relaxed beforehand in r²SCAN+rVV10 in VASP. The learned potential PET-MAD ranked its faces and endings, and with D3 chose the arrangement, and but for magnetic metals and some other magnets set the film's thinning and inner displacements and each slab's far face, which DFT holds as they are. r²SCAN+rVV10 in our DFT code (PAW, 480 eV, dipole correction) relaxed up to 6 Å on each side of the interface, and the same atoms of each slab alone, for up to three pairs of endings. The values are those of the pair with the highest work of separation less the cost of its two cuts, which is the potential's less what the bare slabs gain in DFT. Band edges are those of the unstrained bulk crystals in HSE06, plus any spin–orbit shift from r²SCAN in VASP, lined up by the atoms' potentials in each slab's middle, and followed to the interface along any field there.", "check_against_measurements": {"summary": "The valence offsets were compared with published measurements on 103 pairs, whatever face was measured, and the conduction offsets on 40, many of them derived from measured gaps. They were 0.91 and 0.93 eV off (root mean square). Half of the valence offsets were within 0.38 eV, but 19 missed by over 1 eV, and the worst by 3.9 eV. Sorted afterwards, those with a face that is said to be made neutral by a partly filled plane, or with a warning of a field, did no better than predicting no change, and those with a gap of over 6 eV were about 1.2 eV off. The work and the dipole are unchecked. About a fifth of the library was added after this comparison: most of its magnets, ordered alloys and semimetals, every crystal of over 24 atoms, and those with Pr, Nd or a noble gas.", "properties": {"valence offset": {"bar": "missed, with a mean error in a change of 0.92 eV, against a bar of 0.35 and 1.76 for predicting no change", "least_change_taken_as_resolved": "0.95 eV"}, "conduction offset": {"bar": "missed, with a mean error in a change of 0.70 eV, against a bar of 0.35 and 1.42 for predicting no change", "least_change_taken_as_resolved": "0.95 eV"}}}, "known_limit": "Our DFT code often warns that a k-mesh, which is shifted off Γ, lacks the crystal's symmetry. For 107 bulk crystals with that warning, the HSE06 gaps were within 0.1 eV of VASP's. Its effect on the slabs is untested.", "warnings": ["Nothing tests how far the two crystals would react in time, or whether this interface could be grown. Other faces, endings or oxygen contents can give very different values."], "caution": "Some of these results are doubtful; see the notes after them.", "substrate": {"formula": "BaO2", "space_group": "I4/mmm", "lattice_lengths_A": [3.79, 3.79, 6.813], "face": "(001)", "cells_in_the_ending": 1, "outer_planes_before_relaxing": "O, Ba at 0.7 Å, O at 1.5 Å", "on_the_relaxed_bare_face": "each element's outermost atom lies at a depth of 0.0 Å for O and 0.8 Å for Ba", "hse06_gap_eV": 3.86, "r2scan_rvv10_gap_without_spin_orbit_coupling_eV": 2.68, "spin_orbit_coupling_included": true, "bare_ionisation_energy_eV": 5.54, "bare_electron_affinity_eV": 1.68}, "film": {"formula": "Ga2O3", "space_group": "R-3c", "lattice_lengths_A": [4.985, 4.985, 13.421], "face": "(10-11)", "cells_in_the_ending": 1, "outer_planes_before_relaxing": "O, Ga at 0.4 Å, O at 0.8 Å, Ga at 1.2 Å", "on_the_relaxed_bare_face": "each element's outermost atom lies at a depth of 0.0 Å for O and 0.7 Å for Ga", "note": "The lattice lengths are the unstrained crystal's, and the bare levels the strained film's.", "hse06_gap_eV": 4.63, "r2scan_rvv10_gap_without_spin_orbit_coupling_eV": 3.53, "spin_orbit_coupling_included": true, "bare_ionisation_energy_eV": 9.06, "bare_electron_affinity_eV": 4.42}, "fit": "3 cells of Ga₂O₃(10-11) on 5 of BaO₂(001), with [1-10-1] along [110], in 71.8 Å² and 225 atoms; the film is strained by +4.9% and −2.6% in the plane and −0.7% along its normal", "values": {"valence_offset_eV": -1.68, "conduction_offset_eV": -0.9, "work_of_separation_J_per_m2": 0.82, "shortest_distance_across_A": 1.92, "interface_dipole_eV": 1.84, "alignment": "staggered (type II), with the lower conduction edge in Ga₂O₃ and the higher valence edge in BaO₂"}, "standard_errors": {}, "definitions": {"valence_offset_eV": "The film's valence edge less the substrate's.", "conduction_offset_eV": "The film's conduction edge less the substrate's.", "work_of_separation_J_per_m2": "The energy to part the interface into two relaxed slabs, with the film still strained.", "shortest_distance_across_A": "The shortest distance between an atom of the substrate and one of the film.", "interface_dipole_eV": "How far joining raises the film's levels against the substrate's, from where a common vacuum level puts them."}, "search": ["the learned potential PET-MAD, with D3's dispersion, relaxed 32 placings, and has a work of separation of 0.83 J/m² for this one", "BaO₂ ends, before relaxing and in one cell of its face, in O, Ba at 0.7 Å, O at 1.5 Å", "Ga₂O₃ ends, before relaxing and in one cell of its face, in O, Ga at 0.4 Å, O at 0.8 Å, Ga at 1.2 Å"], "other_endings": [], "bonding": "shortest distance across 1.92 Å (Ga–O, the film's atom first); contacts within 1.17 times their covalent radii and 0.7 Å of both atoms' shortest: Ga–O 2.8 per nm² at 1.92–1.98 Å, O–Ba 7.0 per nm² at 2.72–2.84 Å, Ga–Ba 1.4 per nm² at 3.42 Å", "structure": {"cell_A": [[3.79, 3.79, 0.0], [-11.371, 7.581, 0.0], [0.0, 0.0, 51.84]], "symbols": "O Ba O O Ba O O Ba O O Ba O O Ba O O Ba O O Ba O O Ba O O Ba O O Ba O O Ba O O Ba O O Ba O O Ba O O Ba O O Ba O O Ba O O Ba O O Ba O O Ba O O Ba O O Ba O O Ba O O Ba O O Ba O O Ba O O Ba O O Ba O O Ba O O Ba O O Ga O Ga O O Ga O Ga O O Ga O Ga O O Ga O Ga O O Ga O Ga O O Ga O Ga O O Ga O Ga O O Ga O Ga O O Ga O Ga O O Ga O Ga O O Ga O Ga O O Ga O Ga O O Ga O Ga O O Ga O Ga O O Ga O Ga O O Ga O Ga O O Ga O Ga O O Ga O Ga O O Ga O Ga O O Ga O Ga O O Ga O Ga O O Ga O Ga O O Ga O Ga O O Ga O Ga O O Ga O Ga O O Ga O Ga O O Ga O Ga O", "substrate_atoms": 90, "positions_from_the_learned_potential_A": [[-7.58, 7.57, 6.8], [-5.69, 9.46, 7.56], [-7.59, 7.57, 8.3], [-5.69, 9.48, 10.2], [-7.58, 7.57, 10.94], [-5.69, 9.48, 11.68], [-7.58, 7.58, 13.6], [-5.69, 9.48, 14.34], [-7.58, 7.58, 15.09], [-5.69, 9.48, 17.0], [-7.58, 7.58, 17.75], [-5.69, 9.48, 18.49], [-7.58, 7.58, 20.41], [-5.73, 9.46, 21.14], [-7.63, 7.54, 21.87], [-5.81, 9.32, 23.67], [-7.65, 7.4, 24.46], [-5.78, 9.21, 25.14], [-3.79, 3.78, 6.8], [-1.9, 5.67, 7.56], [-3.8, 3.78, 8.3], [-1.9, 5.69, 10.2], [-3.79, 3.78, 10.94], [-1.9, 5.69, 11.68], [-3.79, 3.79, 13.6], [-1.9, 5.69, 14.34], [-3.79, 3.79, 15.09], [-1.9, 5.69, 17.0], [-3.79, 3.79, 17.75], [-1.9, 5.69, 18.49], [-3.79, 3.79, 20.41], [-1.86, 5.69, 21.08], [-3.72, 3.78, 21.9], [-1.74, 5.88, 24.79], [-3.67, 4.07, 24.66], [-1.76, 6.82, 25.93], [-3.79, 7.57, 6.8], [-5.69, 5.67, 7.56], [-3.8, 7.57, 8.3], [-5.69, 5.69, 10.2], [-3.79, 7.57, 10.94], [-5.69, 5.69, 11.68], [-3.79, 7.58, 13.6], [-5.69, 5.69, 14.34], [-3.79, 7.58, 15.09], [-5.69, 5.69, 17.0], [-3.79, 7.58, 17.75], [-5.69, 5.69, 18.49], [-3.79, 7.58, 20.41], [-5.67, 5.7, 21.14], [-3.69, 7.56, 21.88], [-5.56, 5.78, 23.61], [-3.77, 7.74, 24.48], [-5.57, 5.89, 25.07], [-7.58, 11.36, 6.8], [-9.48, 9.46, 7.56], [-7.59, 11.36, 8.3], [1.89, 1.9, 10.2], [-7.58, 11.36, 10.94], [1.9, 1.9, 11.68], [3.79, 3.79, 13.6], [1.9, 1.9, 14.34], [0.0, 0.0, 15.09], [1.9, 1.9, 17.0], [0.0, 0.0, 17.75], [1.9, 1.9, 18.49], [3.79, 3.79, 20.41], [1.86, 1.88, 21.27], [3.74, 3.79, 21.9], [1.79, 1.83, 23.94], [-7.55, 11.08, 24.88], [-9.51, 9.13, 25.4], [-0.0, 3.78, 6.8], [-1.9, 1.88, 7.56], [-0.01, 3.78, 8.3], [-1.9, 1.9, 10.2], [-0.0, 3.78, 10.94], [-1.9, 1.9, 11.68], [-0.0, 3.79, 13.6], [-1.9, 1.9, 14.34], [0.0, 3.79, 15.09], [-1.9, 1.9, 17.0], [-0.0, 3.79, 17.75], [-1.9, 1.9, 18.49], [-0.0, 3.79, 20.41], [-1.87, 1.87, 21.19], [-0.05, 3.85, 21.91], [-1.67, 1.82, 24.43], [0.17, 3.79, 25.15], [-2.05, 2.35, 25.77], [1.09, 3.5, 45.04], [0.19, 4.9, 44.38], [-0.17, 0.73, 44.28], [-2.63, 4.33, 43.86], [-2.43, 2.44, 43.7], [-0.49, 3.87, 42.84], [-0.73, 1.95, 42.81], [-2.98, 5.11, 42.15], [0.43, 4.9, 41.57], [0.57, 1.46, 41.44], [-1.95, 2.35, 40.95], [-3.05, 3.91, 40.63], [0.33, 3.78, 40.08], [-0.6, 1.88, 39.68], [-2.1, 4.99, 39.34], [1.24, 1.61, 38.9], [-0.26, 4.72, 38.56], [-1.15, 2.79, 38.09], [-2.81, 3.98, 37.66], [-3.94, 5.54, 37.3], [-1.36, 5.2, 36.86], [-1.22, 1.71, 36.51], [-2.88, 2.89, 36.07], [0.02, 4.76, 35.6], [-0.22, 2.81, 35.26], [-3.2, 5.75, 34.82], [-3.44, 3.81, 34.48], [-10.65, 8.2, 34.01], [-0.94, 1.81, 33.58], [-2.06, 3.37, 33.22], [0.52, 3.03, 32.78], [-0.62, 4.59, 32.44], [-1.02, 0.69, 32.02], [-3.2, 3.81, 31.52], [-9.77, 8.22, 31.16], [-1.42, 3.53, 30.67], [-1.64, 1.57, 30.48], [-3.83, 4.82, 29.99], [-0.47, 4.59, 29.37], [-0.37, 1.1, 29.18], [-3.0, 2.12, 28.54], [1.38, 2.67, 28.29], [-0.37, 3.3, 27.81], [-1.45, 1.73, 27.59], [-2.97, 4.76, 27.15], [-9.02, 6.03, 45.04], [-9.91, 7.43, 44.38], [-6.49, 7.05, 44.28], [2.42, 3.07, 43.86], [-8.75, 8.75, 43.7], [-6.81, 10.19, 42.84], [-7.05, 8.27, 42.81], [2.07, 3.85, 42.15], [-9.68, 7.43, 41.57], [-5.74, 7.77, 41.44], [-8.27, 8.67, 40.95], [2.0, 2.64, 40.63], [-5.99, 10.1, 40.08], [-6.91, 8.2, 39.68], [2.95, 3.72, 39.34], [-5.07, 7.92, 38.9], [-10.37, 7.24, 38.56], [-7.47, 9.11, 38.09], [2.24, 2.72, 37.66], [1.11, 4.28, 37.3], [-0.09, 0.14, 36.86], [-7.53, 8.03, 36.51], [-9.2, 9.21, 36.07], [-10.09, 7.29, 35.6], [-6.54, 9.13, 35.26], [1.86, 4.49, 34.82], [1.62, 2.54, 34.48], [-5.6, 6.94, 34.01], [-7.26, 8.13, 33.58], [-8.38, 9.69, 33.22], [-5.8, 9.34, 32.78], [-6.95, 10.91, 32.44], [-7.34, 6.99, 32.06], [1.85, 2.57, 31.52], [-4.71, 6.95, 31.12], [-7.73, 9.87, 30.69], [-7.95, 7.91, 30.59], [1.22, 3.53, 29.96], [-10.54, 7.19, 29.37], [-6.67, 7.47, 29.33], [-9.29, 8.53, 28.46], [-4.85, 9.08, 28.17], [-6.67, 9.67, 27.79], [-7.61, 8.08, 27.81], [2.24, 3.74, 27.05], [-3.97, 4.77, 45.04], [-4.86, 6.17, 44.38], [-1.43, 5.79, 44.28], [-7.69, 5.59, 43.86], [-3.7, 7.49, 43.7], [-5.55, 5.13, 42.84], [-1.99, 7.01, 42.81], [-8.04, 6.37, 42.15], [-4.63, 6.17, 41.57], [-0.69, 6.51, 41.44], [-3.21, 7.41, 40.95], [-4.32, 8.96, 40.63], [-4.72, 5.05, 40.08], [-1.86, 6.93, 39.68], [-7.15, 6.25, 39.34], [-3.81, 2.87, 38.9], [-5.31, 5.98, 38.56], [-2.42, 7.84, 38.09], [-4.08, 9.03, 37.66], [-8.99, 6.81, 37.3], [-6.41, 6.46, 36.86], [-2.48, 6.76, 36.51], [-4.14, 7.95, 36.07], [-5.04, 6.03, 35.6], [-5.28, 4.08, 35.26], [-8.25, 7.02, 34.82], [-4.7, 8.86, 34.48], [-0.54, 5.67, 34.01], [-2.2, 6.86, 33.58], [-3.33, 8.43, 33.22], [-4.53, 4.29, 32.78], [-5.68, 5.84, 32.43], [-2.27, 5.74, 32.04], [-4.48, 8.86, 31.49], [0.34, 5.68, 31.17], [-6.48, 4.8, 30.7], [-2.88, 6.63, 30.53], [-8.86, 6.09, 29.91], [-5.55, 5.92, 29.33], [-1.63, 6.13, 29.19], [-4.36, 7.26, 28.22], [-3.92, 3.81, 28.38], [-5.64, 4.55, 28.0], [-2.7, 6.54, 27.6], [-7.77, 6.46, 27.02]], "relaxed_positions_A": [[-7.58, 7.57, 6.8], [-5.69, 9.46, 7.56], [-7.59, 7.57, 8.3], [-5.69, 9.48, 10.2], [-7.58, 7.57, 10.94], [-5.69, 9.48, 11.68], [-7.58, 7.58, 13.6], [-5.69, 9.48, 14.34], [-7.58, 7.58, 15.09], [-5.69, 9.48, 17.0], [-7.58, 7.58, 17.75], [-5.69, 9.48, 18.49], [-7.58, 7.58, 20.41], [-5.72, 9.46, 21.13], [-7.65, 7.54, 21.87], [-5.81, 9.29, 23.7], [-7.63, 7.39, 24.44], [-5.78, 9.22, 25.18], [-3.79, 3.78, 6.8], [-1.9, 5.67, 7.56], [-3.8, 3.78, 8.3], [-1.9, 5.69, 10.2], [-3.79, 3.78, 10.94], [-1.9, 5.69, 11.68], [-3.79, 3.79, 13.6], [-1.9, 5.69, 14.34], [-3.79, 3.79, 15.09], [-1.9, 5.69, 17.0], [-3.79, 3.79, 17.75], [-1.9, 5.69, 18.49], [-3.79, 3.79, 20.41], [-1.87, 5.69, 21.06], [-3.72, 3.77, 21.9], [-1.74, 5.85, 24.79], [-3.68, 4.06, 24.62], [-1.75, 6.8, 25.93], [-3.79, 7.57, 6.8], [-5.69, 5.67, 7.56], [-3.8, 7.57, 8.3], [-5.69, 5.69, 10.2], [-3.79, 7.57, 10.94], [-5.69, 5.69, 11.68], [-3.79, 7.58, 13.6], [-5.69, 5.69, 14.34], [-3.79, 7.58, 15.09], [-5.69, 5.69, 17.0], [-3.79, 7.58, 17.75], [-5.69, 5.69, 18.49], [-3.79, 7.58, 20.41], [-5.67, 5.71, 21.13], [-3.68, 7.55, 21.88], [-5.56, 5.77, 23.63], [-3.77, 7.74, 24.46], [-5.56, 5.88, 25.11], [-7.58, 11.36, 6.8], [-9.48, 9.46, 7.56], [-7.59, 11.36, 8.3], [1.89, 1.9, 10.2], [-7.58, 11.36, 10.94], [1.9, 1.9, 11.68], [3.79, 3.79, 13.6], [1.9, 1.9, 14.34], [0.0, 0.0, 15.09], [1.9, 1.9, 17.0], [0.0, 0.0, 17.75], [1.9, 1.9, 18.49], [3.79, 3.79, 20.41], [1.87, 1.88, 21.25], [3.75, 3.79, 21.9], [1.79, 1.81, 23.98], [-7.53, 11.08, 24.82], [-9.51, 9.11, 25.45], [-0.0, 3.78, 6.8], [-1.9, 1.88, 7.56], [-0.01, 3.78, 8.3], [-1.9, 1.9, 10.2], [-0.0, 3.78, 10.94], [-1.9, 1.9, 11.68], [0.0, 3.79, 13.6], [-1.9, 1.9, 14.34], [0.0, 3.79, 15.09], [-1.9, 1.9, 17.0], [0.0, 3.79, 17.75], [-1.9, 1.9, 18.49], [0.0, 3.79, 20.41], [-1.87, 1.88, 21.17], [-0.04, 3.84, 21.91], [-1.66, 1.81, 24.43], [0.18, 3.78, 25.08], [-2.04, 2.37, 25.76], [1.07, 3.51, 45.01], [0.18, 4.92, 44.35], [-0.18, 0.74, 44.26], [-2.65, 4.34, 43.83], [-2.45, 2.45, 43.67], [-0.51, 3.88, 42.81], [-0.75, 1.97, 42.79], [-3.0, 5.12, 42.12], [0.41, 4.92, 41.54], [0.56, 1.47, 41.42], [-1.96, 2.37, 40.93], [-3.07, 3.92, 40.6], [0.31, 3.79, 40.06], [-0.61, 1.89, 39.66], [-2.11, 5.0, 39.32], [1.23, 1.62, 38.88], [-0.27, 4.73, 38.53], [-1.17, 2.8, 38.07], [-2.83, 3.99, 37.63], [-3.96, 5.56, 37.28], [-1.37, 5.21, 36.83], [-1.23, 1.72, 36.48], [-2.89, 2.91, 36.04], [0.0, 4.77, 35.58], [-0.24, 2.83, 35.24], [-3.21, 5.76, 34.8], [-3.45, 3.82, 34.45], [-10.66, 8.21, 33.99], [-0.95, 1.82, 33.55], [-2.08, 3.38, 33.2], [0.5, 3.04, 32.75], [-0.64, 4.6, 32.4], [-1.04, 0.71, 32.0], [-3.22, 3.82, 31.49], [-9.78, 8.24, 31.15], [-1.42, 3.54, 30.66], [-1.66, 1.58, 30.44], [-3.84, 4.83, 29.98], [-0.48, 4.58, 29.32], [-0.38, 1.11, 29.16], [-2.99, 2.13, 28.55], [1.38, 2.68, 28.25], [-0.37, 3.31, 27.79], [-1.46, 1.74, 27.54], [-2.98, 4.75, 27.15], [-9.04, 6.04, 45.01], [-9.93, 7.44, 44.35], [-6.5, 7.06, 44.26], [2.41, 3.08, 43.83], [-8.76, 8.77, 43.67], [-6.83, 10.2, 42.81], [-7.06, 8.28, 42.79], [2.06, 3.86, 42.12], [-9.7, 7.44, 41.54], [-5.76, 7.79, 41.42], [-8.28, 8.68, 40.93], [1.99, 2.65, 40.6], [-6.0, 10.11, 40.06], [-6.93, 8.21, 39.66], [2.94, 3.73, 39.32], [-5.09, 7.94, 38.88], [-10.38, 7.25, 38.53], [-7.49, 9.12, 38.07], [2.22, 2.73, 37.63], [1.1, 4.29, 37.28], [-0.11, 0.16, 36.83], [-7.55, 8.04, 36.48], [-9.21, 9.22, 36.04], [-10.1, 7.3, 35.58], [-6.55, 9.14, 35.24], [1.84, 4.5, 34.8], [1.6, 2.56, 34.45], [-5.61, 6.95, 33.99], [-7.27, 8.14, 33.55], [-8.4, 9.7, 33.2], [-5.81, 9.36, 32.75], [-6.97, 10.92, 32.4], [-7.36, 7.01, 32.04], [1.83, 2.58, 31.48], [-4.72, 6.96, 31.12], [-7.73, 9.89, 30.67], [-7.97, 7.92, 30.56], [1.21, 3.54, 29.93], [-10.57, 7.2, 29.33], [-6.68, 7.49, 29.31], [-9.29, 8.54, 28.47], [-4.86, 9.09, 28.16], [-6.67, 9.68, 27.79], [-7.62, 8.09, 27.79], [2.25, 3.75, 27.03], [-3.98, 4.78, 45.01], [-4.88, 6.18, 44.35], [-1.45, 5.8, 44.26], [-7.7, 5.61, 43.83], [-3.71, 7.5, 43.67], [-5.56, 5.15, 42.81], [-2.01, 7.02, 42.79], [-8.05, 6.38, 42.12], [-4.64, 6.18, 41.54], [-0.7, 6.52, 41.42], [-3.23, 7.42, 40.93], [-4.33, 8.97, 40.6], [-4.74, 5.06, 40.06], [-1.87, 6.94, 39.66], [-7.17, 6.26, 39.32], [-3.82, 2.88, 38.88], [-5.33, 5.99, 38.53], [-2.43, 7.86, 38.07], [-4.09, 9.05, 37.63], [-9.01, 6.82, 37.28], [-6.42, 6.47, 36.83], [-2.49, 6.77, 36.48], [-4.16, 7.96, 36.04], [-5.05, 6.04, 35.58], [-5.29, 4.09, 35.24], [-8.27, 7.03, 34.8], [-4.72, 8.87, 34.45], [-0.56, 5.68, 33.99], [-2.22, 6.87, 33.55], [-3.34, 8.44, 33.2], [-4.55, 4.3, 32.75], [-5.7, 5.85, 32.39], [-2.29, 5.76, 32.01], [-4.5, 8.87, 31.45], [0.33, 5.7, 31.16], [-6.49, 4.82, 30.68], [-2.89, 6.64, 30.49], [-8.88, 6.1, 29.89], [-5.57, 5.93, 29.29], [-1.63, 6.13, 29.17], [-4.35, 7.26, 28.24], [-3.93, 3.81, 28.37], [-5.64, 4.56, 27.98], [-2.7, 6.53, 27.57], [-7.76, 6.46, 27.03]], "largest_force_eV_per_A": 0.07}, "notes_on_the_results": {"warnings": ["The joined cell has rearranged, moving an atom of O in BaO₂ by 1.3 Å, and another search could end elsewhere."]}, "run_times": ["structure search with the learned potential PET-MAD and D3 (225 atoms): 592 s on 16 vCPUs (AMD EPYC).", "r²SCAN+rVV10 potentials and edges of a bulk crystal in our DFT code, 2 runs (3 to 10 atoms): 4 to 5 s each on 16 vCPUs (AMD EPYC, Intel Xeon).", "HSE06 band edges of a bulk crystal in our DFT code, 2 runs (3 to 10 atoms): 7 to 8 s each on 16 vCPUs (AMD EPYC).", "r²SCAN+rVV10 relaxation of a slab in our DFT code, 3 runs (90 to 225 atoms): 66 to 2,047 s each on 16 vCPUs (AMD EPYC, Intel Xeon).", "r²SCAN+rVV10 single point of a slab in our DFT code, 3 runs (90 to 225 atoms): 21 to 367 s each on 16 vCPUs (AMD EPYC, Intel Xeon)."]}